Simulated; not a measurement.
{"series": "Paramagnetic pairs with a vacancy of O in bixbyite Y₂O₃, at the charge -2", "what_changes": "its partner (a small v is a vacancy)", "about": "These values are gathered from the members' own records, and the series may have further members that aren't given here. A pair of members is compared in the methods that have both. The methods disagree on it if two put it in opposite orders, each by more than any stated margin, and it's otherwise too close to tell if one is within that margin. Signs are counted likewise. A percentage is null where the mean size is within the margin. Agreement between methods doesn't show that they're right.", "quantities": [{"quantity": "the principal hyperfine coupling of ¹⁷O, for the shell and along the axis where it's largest in HSE06, in MHz", "methods_and_checks": ["These are calculated by DFT in VASP, in HSE06, a dielectric-dependent PBE0, r²SCAN and PBEsol, all at HSE06's static structure, with no spin–orbit coupling. Even in the hybrids, a small isotropic part can be off by tens of per cent or more for that reason, as each record's tests on radicals show. Each cell has one k-point. For the same spin density a coupling goes as 1/S. Against measured couplings, HSE06's median error in size was 7% for nuclei other than transition-metal guests' own, which passed our check, and 39% for those, which missed it: d³ and d⁵ ions were too small, and the d⁷ and d⁸ ions of Co, Ni and Cu too large."], "members": [{"member": "Ge_Y, S = 1/2", "note": "on site 2 of Y's 2 kinds (6 O at a mean 2.28 Å in the crystal)", "HSE06": -24.2, "DD-PBE0": -24.4, "r²SCAN": -26.7, "PBEsol": -22.6}, {"member": "Hf_Y, S = 1/2", "note": "on site 2 of Y's 2 kinds (6 O at a mean 2.28 Å in the crystal); has opposed spins", "HSE06": -20.8, "DD-PBE0": -21.4, "r²SCAN": -23.4, "PBEsol": -17.3}, {"member": "Zr_Y, S = 1/2", "note": "on site 2 of Y's 2 kinds (6 O at a mean 2.28 Å in the crystal); a small coupling of Zr is rough", "HSE06": -23.3, "DD-PBE0": -24.0, "r²SCAN": -25.8, "PBEsol": -18.4}, {"member": "v_Y, S = 1/2", "note": "on site 1 of Y's 2 kinds (6 O at a mean 2.28 Å in the crystal)", "HSE06": -16.6, "DD-PBE0": -16.9, "r²SCAN": -18.5, "PBEsol": -15.3}], "agreement": {"margin": 1.0, "all methods": {"on_each_member's_sign": {"agree": 4, "disagree": 0}, "on_each_pair's_order": {"agree": 5, "disagree": 0, "too_close_to_tell": 1}}, "DD-PBE0 against HSE06": {"on_each_member's_sign": {"agree": 4, "disagree": 0}, "on_each_pair's_order": {"agree": 5, "disagree": 0, "too_close_to_tell": 1}, "mean_difference": -0.45, "mean_absolute_difference_as_percent_of_the_mean_size": 2.1, "mean_absolute_difference_in_changes_between_members_as_percent_of_their_mean_size": 7.1}, "r²SCAN against HSE06": {"on_each_member's_sign": {"agree": 4, "disagree": 0}, "on_each_pair's_order": {"agree": 5, "disagree": 0, "too_close_to_tell": 1}, "mean_difference": -2.37, "mean_absolute_difference_as_percent_of_the_mean_size": 11.2, "mean_absolute_difference_in_changes_between_members_as_percent_of_their_mean_size": 8.3}, "PBEsol against HSE06": {"on_each_member's_sign": {"agree": 4, "disagree": 0}, "on_each_pair's_order": {"agree": 5, "disagree": 0, "too_close_to_tell": 1}, "mean_difference": 2.83, "mean_absolute_difference_as_percent_of_the_mean_size": 13.3, "mean_absolute_difference_in_changes_between_members_as_percent_of_their_mean_size": 50.2}}}, {"quantity": "the principal hyperfine coupling of ⁸⁹Y, for the shell and along the axis where it's largest in HSE06, in MHz", "methods_and_checks": ["These are calculated by DFT in VASP, in HSE06, a dielectric-dependent PBE0, r²SCAN and PBEsol, all at HSE06's static structure, with no spin–orbit coupling. Even in the hybrids, a small isotropic part can be off by tens of per cent or more for that reason, as each record's tests on radicals show. Each cell has one k-point. For the same spin density a coupling goes as 1/S. Against measured couplings, HSE06's median error in size was 7% for nuclei other than transition-metal guests' own, which passed our check, and 39% for those, which missed it: d³ and d⁵ ions were too small, and the d⁷ and d⁸ ions of Co, Ni and Cu too large."], "members": [{"member": "Ge_Y, S = 1/2", "note": "on site 2 of Y's 2 kinds (6 O at a mean 2.28 Å in the crystal)", "HSE06": -53.4, "DD-PBE0": -53.8, "r²SCAN": -52.6, "PBEsol": -53.9}, {"member": "Hf_Y, S = 1/2", "note": "on site 2 of Y's 2 kinds (6 O at a mean 2.28 Å in the crystal); has opposed spins", "HSE06": -43.8, "DD-PBE0": -44.0, "r²SCAN": -41.0, "PBEsol": -46.1}, {"member": "Zr_Y, S = 1/2", "note": "on site 2 of Y's 2 kinds (6 O at a mean 2.28 Å in the crystal); a small coupling of Zr is rough", "HSE06": -34.0, "DD-PBE0": -34.4, "r²SCAN": -31.9, "PBEsol": -32.3}, {"member": "v_Y, S = 1/2", "note": "on site 1 of Y's 2 kinds (6 O at a mean 2.28 Å in the crystal)", "HSE06": -109.0, "DD-PBE0": -109.0, "r²SCAN": -115.0, "PBEsol": -112.0}], "agreement": {"margin": 1.0, "all methods": {"on_each_member's_sign": {"agree": 4, "disagree": 0}, "on_each_pair's_order": {"agree": 6, "disagree": 0}}, "DD-PBE0 against HSE06": {"on_each_member's_sign": {"agree": 4, "disagree": 0}, "on_each_pair's_order": {"agree": 6, "disagree": 0}, "mean_difference": -0.25, "mean_absolute_difference_as_percent_of_the_mean_size": 0.4, "mean_absolute_difference_in_changes_between_members_as_percent_of_their_mean_size": 0.6}, "r²SCAN against HSE06": {"on_each_member's_sign": {"agree": 4, "disagree": 0}, "on_each_pair's_order": {"agree": 6, "disagree": 0}, "mean_difference": -0.075, "mean_absolute_difference_as_percent_of_the_mean_size": 4.9, "mean_absolute_difference_in_changes_between_members_as_percent_of_their_mean_size": 11.8}, "PBEsol against HSE06": {"on_each_member's_sign": {"agree": 4, "disagree": 0}, "on_each_pair's_order": {"agree": 6, "disagree": 0}, "mean_difference": -1.03, "mean_absolute_difference_as_percent_of_the_mean_size": 3.1, "mean_absolute_difference_in_changes_between_members_as_percent_of_their_mean_size": 6.8}}}]}